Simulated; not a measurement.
{"property": "segregation of a dopant, solute or vacancy to a planar fault", "host": "GaSb", "host_structure": "zinc-blende", "fault": "coherent twin boundary on (1 1 1)", "guest": "In on a site of Ga, neutral", "series": ["Guests on sites of Ga at the coherent twin boundary on (1 1 1) in zinc-blende GaSb"], "definition": "A segregation energy is that of the cell with the guest at a site, less that with it at the reference, 8.4 Å from the fault's middle. A negative one means that the fault binds the guest. The twin is a rotated one, which keeps the crystal's polarity. The record is for this charge alone, which needn't be the stable one.", "method": "r²SCAN, with plane waves and PAW, in a fixed periodic cell of 240 sites, in which the faults lie 18 Å apart and the guest 15.0 Å from its images. The learned potential PET-MAD, which knows no charge, relaxed 20 starts, with the guest or its neighbours pushed off each site. r²SCAN relaxed every atom, from each ideal site, shaken and without symmetry. The plane waves faded out smoothly about a cutoff of 360 eV, with Gaussian smearing of 0.01 eV, and energies are taken to zero width. The k-mesh was 2×2×1, shifted off Γ. The DFT code's search for lower electronic states ran on each final structure, and included magnetic ones. HSE06 and PBEsol repeated the main sites as single points on r²SCAN's structures, at 300 and 300 eV. The structures were scaled by 0.997 for PBEsol, which brings the pure host to that functional's own volume. There is no spin–orbit coupling, and no vibration or temperature. Neighbours are listed out to 3.24 Å, or to 1.22 times the nearest one's distance if that is more.", "known_errors": "No segregation energy has been checked against a measurement. Wider or longer cells moved ten guests' energies by 0.003 eV (3%) on average, and at most by 0.019. A search with about three times the starts, and harder shakes, changed one of 32 cases drawn at random by over 0.01 eV: an interstitial H, by 0.08. None of those guests had a lone pair.", "segregation_energy_on_the_site_nearest_the_fault's_middle_eV": {"r2SCAN": -0.022, "HSE06": -0.019, "PBEsol": -0.019}, "agreement": "The methods agree on the sign. They span 0.003, or 15% of their mean size.", "sites": [{"height_ang": -1.34, "segregation_energy_eV": {"r2SCAN": -0.022, "HSE06": -0.019, "PBEsol": -0.019}, "r2SCAN": {"without_the_guest": {"stacking": "hexagonal", "neighbours_ang": "3 Sb at 2.657, 1 Sb at 2.672", "bader_charge_e": 0.38}, "neighbours_ang": "3 Sb at 2.791, 1 Sb at 2.803", "move_off_the_site_ang": 0.01, "bader_charge_e": 0.5, "gap_on_a_mesh_that_misses_the_band_edges_eV": 1.12}}, {"height_ang": 2.22, "segregation_energy_eV": {"r2SCAN": -0.01, "HSE06": -0.008, "PBEsol": -0.008}, "r2SCAN": {"without_the_guest": {"stacking": "cubic", "neighbours_ang": "4 Sb at 2.655", "bader_charge_e": 0.38}, "neighbours_ang": "4 Sb at 2.790", "move_off_the_site_ang": 0.0, "bader_charge_e": 0.5, "gap_on_a_mesh_that_misses_the_band_edges_eV": 1.12}}, {"height_ang": -4.88, "segregation_energy_eV": {"r2SCAN": 0.001}, "r2SCAN": {"without_the_guest": {"stacking": "cubic", "neighbours_ang": "4 Sb at 2.655", "bader_charge_e": 0.38}, "neighbours_ang": "4 Sb at 2.788", "move_off_the_site_ang": 0.0, "bader_charge_e": 0.5, "gap_on_a_mesh_that_misses_the_band_edges_eV": 1.12}}, {"height_ang": 5.76, "segregation_energy_eV": {"r2SCAN": 0.001}, "r2SCAN": {"without_the_guest": {"stacking": "cubic", "neighbours_ang": "4 Sb at 2.655", "bader_charge_e": 0.38}, "neighbours_ang": "4 Sb at 2.788", "move_off_the_site_ang": 0.0, "bader_charge_e": 0.5, "gap_on_a_mesh_that_misses_the_band_edges_eV": 1.12}}, {"height_ang": -8.42, "role": "the reference", "stands_at_eV": 0.0, "r2SCAN": {"without_the_guest": {"stacking": "cubic", "neighbours_ang": "4 Sb at 2.655", "bader_charge_e": 0.38}, "neighbours_ang": "4 Sb at 2.788", "move_off_the_site_ang": 0.0, "bader_charge_e": 0.5, "gap_on_a_mesh_that_misses_the_band_edges_eV": 1.13}}], "change_in_the_fault's_energy_for_each_percent_of_those_sites_mJ_per_m2": {"about": "It's an estimate for dilute guests spread at random, with no segregation. One part sums the energies on the 3 atomic planes of Ga nearest the fault, and is uncertain by about 0.1, from the reference alone. The other is from the fault's own stress, as each per cent changes the lattice by +0.069%, taken as alike along all axes.", "r2SCAN": -0.1, "its_parts": {"from_the_sites": -0.3, "from_the_lattice": 0.2}}, "relaxation_volume_at_the_reference_from_the_cell's_pressure_r2SCAN_ang3": 12.0, "clean_fault_r2SCAN": {"energy_mJ_per_m2": 21.5, "expansion_along_the_normal_ang": 0.014, "volume_for_each_site_ang3": 28.85}, "perfect_crystal_r2SCAN": {"space_group": "F-43m (216)", "unstrained_cell_to_which_the_indices_refer": {"a_ang": 6.132, "b_ang": 6.132, "c_ang": 6.132, "alpha": 90.0, "beta": 90.0, "gamma": 90.0}, "bulk_modulus_at_fixed_shape_and_sites_GPa": 54, "unstrained_gap_eV": 0.42}, "structures_r2SCAN": {"about": "The atoms are those nearest the guest, in Å from it, with z along the fault's normal.", "cell_ang": [[13.009, -7.511, 0.0], [0.0, 15.021, 0.0], [0.0, 0.0, 35.433]], "at_a_height_of_-1.34_ang": ["In 0.000 0.000 0.000", "Sb 2.275 1.314 -0.941", "Sb -0.001 -2.628 -0.941", "Sb -2.276 1.314 -0.940", "Sb -0.001 0.000 2.803", "Ga 4.373 0.006 -0.008", "Ga -2.182 -3.790 -0.007", "Ga 2.182 -3.789 -0.008", "Ga -4.373 0.005 -0.008", "Ga -2.191 3.785 -0.007", "Ga 2.191 3.785 -0.007", "Ga -2.188 1.264 -3.581", "Ga 2.189 1.264 -3.581", "Ga 0.000 -2.527 -3.581", "Ga 2.185 1.262 3.589", "Ga -0.002 -2.526 3.589", "Ga -2.188 1.262 3.589"], "at_the_reference": ["In 0.000 0.000 0.000", "Sb 2.275 1.314 -0.933", "Sb -0.001 -2.628 -0.932", "Sb -2.276 1.314 -0.932", "Sb -0.001 0.000 2.789", "Ga 4.372 0.003 -0.002", "Ga -2.184 -3.788 -0.002", "Ga 2.184 -3.787 -0.002", "Ga -4.372 0.003 -0.002", "Ga 2.189 3.785 -0.002", "Ga -2.188 3.786 -0.002", "Ga 2.186 -1.262 3.573", "Ga -2.187 -1.262 3.573", "Ga 0.000 2.525 3.573", "Ga -2.189 1.264 -3.574", "Ga 2.189 1.264 -3.575", "Ga 0.000 -2.527 -3.574"]}, "run_times": ["r²SCAN relaxation of the perfect crystal, in the DFT code (2 atoms): 9 s on 8 vCPUs (AMD EPYC).", "r²SCAN relaxation of a fault, with single points of it and of the perfect crystal, in the DFT code (20 atoms): 244 s on 16 vCPUs (Intel Xeon).", "a search of a guest's sites and forms on the learned potential PET-MAD (240 atoms): 77 s on 16 vCPUs (AMD EPYC).", "r²SCAN runs of the wide cell without a guest, in the DFT code, 2 runs (240 atoms): 116 to 748 s each on 16 vCPUs (AMD EPYC, Intel Xeon).", "r²SCAN relaxation and single point of a guest at one site, in the DFT code, 5 runs (240 atoms): 814 to 3,581 s each on 16 vCPUs (AMD EPYC, Intel Xeon).", "HSE06 single points on r²SCAN's structures, in the DFT code (240 atoms): 110 s on one H100.", "PBEsol search for the perfect crystal's volume, in the DFT code (2 atoms): 5 s on 8 vCPUs (AMD EPYC).", "PBEsol single points on r²SCAN's structures, in the DFT code, 3 runs (240 atoms): 347 to 628 s each on 16 vCPUs (AMD EPYC, Intel Xeon)."]}